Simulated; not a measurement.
{"formula": "IrSiSe", "space_group": "P2_1/c", "property": "Bader charges", "method": {"name": "r²SCAN, with Bader's analysis of the density", "program": "our DFT code", "known_error": "In our tests on over 100 crystals, our DFT code's and VASP's mean charges of an element differed by 0.01 e in the median, and by about 0.3 e at most, in perchlorates, where our DFT code's match a calculation with all the electrons."}, "notes": ["A Bader charge is not an oxidation state: in a salt it's usually smaller, and in an alloy it also counts how the atoms share the space.", "Our own script averages the atoms' charges, and gives any maximum of the density on a bond between two like atoms of a non-metal or metalloid to those atoms.", "The values leave out spin–orbit coupling.", "The remaining notes are on the crystal's structure and ground state.", "The gap in r²SCAN is typically 20 to 30% too narrow, by our tests."], "structure": {"cell": {"a": 6.073, "b": 6.058, "c": 6.115, "beta": 112.23}, "sites": [["Ir", "4e", 0.2195, 0.0107, 0.2064], ["Si", "4e", 0.1518, 0.1384, 0.8237], ["Se", "4e", 0.3402, 0.6157, 0.1388]], "relaxed_in": "r²SCAN", "starting_structure": "a guess, made by putting other elements into another crystal's structure, and relaxing or resizing it with learned potentials"}, "values": {"mean_charges_e": {"Ir": -1.13, "Si": 1.64, "Se": -0.51}, "mean_basin_volumes_Å3": {"Ir": 21.3, "Si": 9.9, "Se": 20.8}}, "ground_state": {"method": "r²SCAN", "program": "our DFT code", "energy_above_hull_meV_per_atom": 0, "magnetic_order": "none"}, "run_times": {"this_property": ["Our DFT code, r²SCAN single point with Bader charges (12 atoms, 180 k-points): 36 s on 4 vCPUs (AMD EPYC)."]}}